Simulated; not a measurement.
{"formula": "RhGeS", "space_group": "P2_1", "property": "Bader charges", "method": {"name": "r²SCAN, with Bader's analysis of the density", "program": "our DFT code", "known_error": "In our tests on over 100 crystals, our DFT code's and VASP's mean charges of an element differed by 0.01 e in the median, and by about 0.3 e at most, in perchlorates, where our DFT code's match a calculation with all the electrons."}, "notes": ["Sites are numbered by element in the order of the structure's list, and are given only where an element's atoms differ by 0.05 e or more.", "A Bader charge is not an oxidation state: in a salt it's usually smaller, and in an alloy it also counts how the atoms share the space.", "Our own script averages the atoms' charges, and gives any maximum of the density on a bond between two like atoms of a non-metal or metalloid to those atoms."], "caution": "The crystal's structure or ground state is in some doubt; see the notes after the results.", "values": {"mean_charges_e": {"Rh": -0.04, "Ge": 0.59, "S": -0.55}, "charges_of_unlike_sites_e": {"Ge1": 0.55, "Ge2": 0.63}, "mean_basin_volumes_Å3": {"Ge": 15.6, "Rh": 16.0, "S": 17.8}}, "structure": {"cell": {"a": 5.976, "b": 5.961, "c": 6.061, "beta": 113.91}, "sites": [["Ge", "2a", 0.1545, 0, 0.1185], ["Ge", "2a", 0.3396, 0.4964, 0.4335], ["Rh", "2a", 0.2621, 0.1305, 0.5487], ["Rh", "2a", 0.2852, 0.6296, 0.0349], ["S", "2a", 0.1532, 0.7449, 0.6224], ["S", "2a", 0.3355, 0.2502, 0.9365]], "relaxed_in": "r²SCAN", "starting_structure": "a guess, made by putting other elements into a known structure and scaling its cell"}, "ground_state": {"method": "r²SCAN", "program": "our DFT code", "energy_above_hull_meV_per_atom": 16, "magnetic_order": "none"}, "notes_on_the_results": {"notes": ["The remaining notes are on the crystal's structure and ground state.", "The crystal lies 16 meV per atom above another structure of this formula, one built by analogy in space group Pbca.", "At its size, the gap in r²SCAN is typically 20 to 40% too narrow, by our tests, and can be under half the real one."]}, "run_times": {"this_property": ["Our DFT code, r²SCAN single point with Bader charges (12 atoms, 192 k-points): 52 s on 4 vCPUs (AMD EPYC)."]}}